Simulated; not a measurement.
{"series": "Thermal ALD from Cu(hfac)(vtms) and Al(N(CH3)2)3 and then H2", "what_changes": "the film or its face", "about": "These values are gathered from the members' own records, and the series may have further members that aren't given here. A pair of members is compared in the methods that have both. The methods disagree on it if two put it in opposite orders, each by more than any stated margin, and it's otherwise too close to tell if one is within that margin. Signs are counted likewise. A percentage is null where the mean size is within the margin. Agreement between methods doesn't show that they're right.", "quantities": [{"quantity": "the lowest temperature at which one dose of the precursor by itself leaves a C atom a nm² in broken ligands, in K", "methods_and_checks": ["Our own mean-field simulations of thermal ALD on one face of the film, every 25 °C from 50 to 650 °C, with rate constants from plane-wave DFT: rev-vdW-DF2's structures and vibrations, and each functional's single points. Doses are 10 Pa of the precursor for 2 s and 100 Pa of each co-reactant for 10 s. optB88-vdW is close kin to rev-vdW-DF2, and RPBE has no dispersion, which can give a molecule a false barrier to landing. The model has only the film's own surface and buries free carbon only where a quantity says so, so it can miss the decomposition that ends a real window. It assumes that by-products never return, so that an uphill cycle can run, that a dose of Si or B limits itself, and that just one layer of a compound film can react in a cycle, and mixes freely. It also assumes that H and a co-reactant's own species don't crowd the precursor's, though in DFT's layers they do. Many windows rest on that, so a note gives rev-vdW-DF2's value with shared crowding where it differs. Each cycle has its own list of steps, whose choice can change a carbon-bearing precursor's growth hundreds of times, and decide whether there is any. A full layer can jam, since a step's products need their whole size in it, which can give a false lack of growth. Growth can be very sensitive to those sizes: making one residue 7% smaller cut one cycle's a hundredfold, and giving fragments that differ only in H their own sizes, in place of one, moved some onsets by over 200 K, in several functionals alike. Growth counts as the film's where it's near its composition, the precursor doesn't go on depositing with its residues, and no one foreign solid stays favoured, with over one atom a nm² of its foreign elements on the face, through all the doses (in unlimited growth, the precursor's) of the last cycle, or of most of the last ones where they swing. One usually is after some dose, so a real film may be impure. Growth doesn't count as self-limited where a longer dose of the precursor, or of a co-reactant with Al or Zn, was found to raise the deposit steeply, to several layers. All four functionals put every checked deposition from a halide, a carbonyl or RuO4 too far uphill, by about half of its enthalpy's mean size, so a lack of growth, or etching, may be false even where they agree. This model missed our pass mark against published processes (70% of each outcome right, and temperatures within 50 K, better than guessing their median and 75% in order). So did an earlier version, whose cases guided its changes. It ran at its own doses, on flat faces, and is fitted to no case, but wasn't built blind to any. Growth counted, self-limited or not, at any temperature that the paper tried, unless one foreign solid stayed favoured. The figures are rev-vdW-DF2's. Its new cases are too few for a pass. Of 6 processes that grew the metal, it grew it in 3, but all of those are just old cases with one more dose. In 6 that grew an oxide or a nitride, it grew no metal, but nothing else either. For 7 precursors, its temperatures of decomposition were a mean 219 K from the published ones (42% of the absolute temperature; +162 K with its sign), or 120 K (23%; +40 K) if their carbon can become graphite, against 85 K for guessing their median. Many of the published ones are only upper bounds, and one is disputed. On the old cases, which are no test of the changes, it grew the metal in 19 of the 24 that did (RPBE in 4, and rev-vdW-DF2 in 2 if every adsorbate crowds every other), and wrongly in 3 of the 11 that didn't. It was off by 78 K (16%; +58 K) in 18 lowest reported temperatures of growth, against 47 K for guessing, and by 267 K (50%; +255 K) in 8 of decomposition, or 126 K (24%; +37 K) with graphite, against 86 K. Temperatures outside 50 to 650 °C count as those ends, and without graphite 9 of the 15 precursors didn't decompose below 650 °C. Most of the processes that grew the metal burn the ligands of Ru, Rh or Ir, and none confirms the model's growth from a chloride, or of a silicide or an aluminide. The model also missed our pass mark on published processes for Co, Cu, Ni, Pt, W and four nitrides, with no silicide or aluminide among them. They were listed beforehand, but the model was then changed after runs on closely related cycles, and a few weren't calculated. In rev-vdW-DF2 it grew the metal in 13 of 15 that did (7 if every adsorbate crowds every other, and 4 in RPBE), though two of those were only a Cu precursor's own decomposition. The count stayed at 13 until more of nitrogen's steps were added, which made it 14, but that came after these results had been seen, so the gain is no test. It grew the metal in just 2 of 12 more that had been set aside as poorer tests. It grew a conducting nitride in 2 of 10 that did, and only from 450 °C. Of 28 that gave an oxide, another nitride or nothing, it wrongly grew the conductor in 11 (4 with that crowding), and nothing in 14. With O₂ or O₃ as the only co-reactant, all 12 processes of Co, Cu, Ni and W really gave oxides, but it gave the metal in 7. It was off by a mean 122 K (23% of the absolute temperature; +89 K with its sign) in 11 lowest reported temperatures of growth, most of all on the nitrides, against 79 K for guessing their median. In 11 temperatures of decomposition, many only bounds and none on Cu or Ni, it was off by 264 K (51%; +264 K), or 135 K (26%; +84 K) with graphite, against 66 K. Those figures count as 650 °C the 2 that didn't grow below that, and the 7 that didn't decompose (1 with graphite)."], "members": [{"member": "η₂-CuAl(001)", "note": "Perhaps lower in rev-vdW-DF2, r²SCAN+rVV10, optB88-vdW and RPBE. As the precursor lands, a ligand already lets go of much of its hold on the metal, so its binding includes that, and its first barriers aren't those of the whole molecule. Whether a search finds such a form is partly chance, and can make similar precursors' binding differ by over 2 eV. The precursor's carbon has no sink in the model's main runs, so any that stays shuts the face, and limits the growth by assumption. A lack of deposition by the precursor alone, or a window's upper end, is therefore no sign that it's stable. In the other limit, if its carbon can also become graphite with no barrier, which may be too easy, the precursor alone still stops up to 650 °C in rev-vdW-DF2. Other residues, or fragments that don't reach bare C, can still shut the face, so that is no sign of stability either. Near or below the simulated amounts of F* and O*, DFT's layers rebuild the face or react, so their saturation is unsure, and a real face may go on reacting.", "rev-vdW-DF2": 323.0, "r²SCAN+rVV10": 323.0, "optB88-vdW": 323.0, "RPBE": 323.0}, {"member": "θ-CuAl₂(001)", "note": "Perhaps lower in rev-vdW-DF2, r²SCAN+rVV10, optB88-vdW and RPBE. The precursor's carbon has no sink in the model's main runs, so any that stays shuts the face, and limits the growth by assumption. A lack of deposition by the precursor alone, or a window's upper end, is therefore no sign that it's stable. In the other limit, if its carbon can also become graphite with no barrier, which may be too easy, the precursor alone still stops up to 650 °C in rev-vdW-DF2. Other residues, or fragments that don't reach bare C, can still shut the face, so that is no sign of stability either. Near or below the simulated amounts of F*, DFT's layers rebuild the face or react, so their saturation is unsure, and a real face may go on reacting.", "rev-vdW-DF2": 323.0, "r²SCAN+rVV10": 323.0, "optB88-vdW": 323.0, "RPBE": 323.0}, {"member": "θ-CuAl₂(101)", "note": "Perhaps lower in rev-vdW-DF2, r²SCAN+rVV10, optB88-vdW and RPBE. As the precursor lands, a ligand already lets go of much of its hold on the metal, so its binding includes that, and its first barriers aren't those of the whole molecule. Whether a search finds such a form is partly chance, and can make similar precursors' binding differ by over 2 eV. The precursor's carbon has no sink in the model's main runs, so any that stays shuts the face, and limits the growth by assumption. A lack of deposition by the precursor alone, or a window's upper end, is therefore no sign that it's stable. In the other limit, if its carbon can also become graphite with no barrier, which may be too easy, the precursor alone still stops up to 650 °C in rev-vdW-DF2. Other residues, or fragments that don't reach bare C, can still shut the face, so that is no sign of stability either. Near or below the simulated amounts of F* and O*, DFT's layers rebuild the face or react, so their saturation is unsure, and a real face may go on reacting.", "rev-vdW-DF2": 323.0, "r²SCAN+rVV10": 323.0, "optB88-vdW": 323.0, "RPBE": 323.0}], "agreement": {"margin": 25.0, "all methods but RPBE": {"on_each_member's_sign": {"agree": 3, "disagree": 0}, "on_each_pair's_order": {"agree": 0, "disagree": 0, "too_close_to_tell": 3}}, "all methods": {"on_each_member's_sign": {"agree": 3, "disagree": 0}, "on_each_pair's_order": {"agree": 0, "disagree": 0, "too_close_to_tell": 3}}, "r²SCAN+rVV10 against rev-vdW-DF2": {"on_each_member's_sign": {"agree": 3, "disagree": 0}, "on_each_pair's_order": {"agree": 0, "disagree": 0, "too_close_to_tell": 3}, "mean_difference": 0.0, "mean_absolute_difference_as_percent_of_the_mean_size": 0.0, "mean_absolute_difference_in_changes_between_members_as_percent_of_their_mean_size": null}, "optB88-vdW against rev-vdW-DF2": {"on_each_member's_sign": {"agree": 3, "disagree": 0}, "on_each_pair's_order": {"agree": 0, "disagree": 0, "too_close_to_tell": 3}, "mean_difference": 0.0, "mean_absolute_difference_as_percent_of_the_mean_size": 0.0, "mean_absolute_difference_in_changes_between_members_as_percent_of_their_mean_size": null}, "RPBE against rev-vdW-DF2": {"on_each_member's_sign": {"agree": 3, "disagree": 0}, "on_each_pair's_order": {"agree": 0, "disagree": 0, "too_close_to_tell": 3}, "mean_difference": 0.0, "mean_absolute_difference_as_percent_of_the_mean_size": 0.0, "mean_absolute_difference_in_changes_between_members_as_percent_of_their_mean_size": null}}}, {"quantity": "the width of the film's window of self-limited growth up to 400 °C, in K (25 for each temperature in it)", "methods_and_checks": ["Our own mean-field simulations of thermal ALD on one face of the film, every 25 °C from 50 to 650 °C, with rate constants from plane-wave DFT: rev-vdW-DF2's structures and vibrations, and each functional's single points. Doses are 10 Pa of the precursor for 2 s and 100 Pa of each co-reactant for 10 s. optB88-vdW is close kin to rev-vdW-DF2, and RPBE has no dispersion, which can give a molecule a false barrier to landing. The model has only the film's own surface and buries free carbon only where a quantity says so, so it can miss the decomposition that ends a real window. It assumes that by-products never return, so that an uphill cycle can run, that a dose of Si or B limits itself, and that just one layer of a compound film can react in a cycle, and mixes freely. It also assumes that H and a co-reactant's own species don't crowd the precursor's, though in DFT's layers they do. Many windows rest on that, so a note gives rev-vdW-DF2's value with shared crowding where it differs. Each cycle has its own list of steps, whose choice can change a carbon-bearing precursor's growth hundreds of times, and decide whether there is any. A full layer can jam, since a step's products need their whole size in it, which can give a false lack of growth. Growth can be very sensitive to those sizes: making one residue 7% smaller cut one cycle's a hundredfold, and giving fragments that differ only in H their own sizes, in place of one, moved some onsets by over 200 K, in several functionals alike. Growth counts as the film's where it's near its composition, the precursor doesn't go on depositing with its residues, and no one foreign solid stays favoured, with over one atom a nm² of its foreign elements on the face, through all the doses (in unlimited growth, the precursor's) of the last cycle, or of most of the last ones where they swing. One usually is after some dose, so a real film may be impure. Growth doesn't count as self-limited where a longer dose of the precursor, or of a co-reactant with Al or Zn, was found to raise the deposit steeply, to several layers. All four functionals put every checked deposition from a halide, a carbonyl or RuO4 too far uphill, by about half of its enthalpy's mean size, so a lack of growth, or etching, may be false even where they agree. This model missed our pass mark against published processes (70% of each outcome right, and temperatures within 50 K, better than guessing their median and 75% in order). So did an earlier version, whose cases guided its changes. It ran at its own doses, on flat faces, and is fitted to no case, but wasn't built blind to any. Growth counted, self-limited or not, at any temperature that the paper tried, unless one foreign solid stayed favoured. The figures are rev-vdW-DF2's. Its new cases are too few for a pass. Of 6 processes that grew the metal, it grew it in 3, but all of those are just old cases with one more dose. In 6 that grew an oxide or a nitride, it grew no metal, but nothing else either. For 7 precursors, its temperatures of decomposition were a mean 219 K from the published ones (42% of the absolute temperature; +162 K with its sign), or 120 K (23%; +40 K) if their carbon can become graphite, against 85 K for guessing their median. Many of the published ones are only upper bounds, and one is disputed. On the old cases, which are no test of the changes, it grew the metal in 19 of the 24 that did (RPBE in 4, and rev-vdW-DF2 in 2 if every adsorbate crowds every other), and wrongly in 3 of the 11 that didn't. It was off by 78 K (16%; +58 K) in 18 lowest reported temperatures of growth, against 47 K for guessing, and by 267 K (50%; +255 K) in 8 of decomposition, or 126 K (24%; +37 K) with graphite, against 86 K. Temperatures outside 50 to 650 °C count as those ends, and without graphite 9 of the 15 precursors didn't decompose below 650 °C. Most of the processes that grew the metal burn the ligands of Ru, Rh or Ir, and none confirms the model's growth from a chloride, or of a silicide or an aluminide. The model also missed our pass mark on published processes for Co, Cu, Ni, Pt, W and four nitrides, with no silicide or aluminide among them. They were listed beforehand, but the model was then changed after runs on closely related cycles, and a few weren't calculated. In rev-vdW-DF2 it grew the metal in 13 of 15 that did (7 if every adsorbate crowds every other, and 4 in RPBE), though two of those were only a Cu precursor's own decomposition. The count stayed at 13 until more of nitrogen's steps were added, which made it 14, but that came after these results had been seen, so the gain is no test. It grew the metal in just 2 of 12 more that had been set aside as poorer tests. It grew a conducting nitride in 2 of 10 that did, and only from 450 °C. Of 28 that gave an oxide, another nitride or nothing, it wrongly grew the conductor in 11 (4 with that crowding), and nothing in 14. With O₂ or O₃ as the only co-reactant, all 12 processes of Co, Cu, Ni and W really gave oxides, but it gave the metal in 7. It was off by a mean 122 K (23% of the absolute temperature; +89 K with its sign) in 11 lowest reported temperatures of growth, most of all on the nitrides, against 79 K for guessing their median. In 11 temperatures of decomposition, many only bounds and none on Cu or Ni, it was off by 264 K (51%; +264 K), or 135 K (26%; +84 K) with graphite, against 66 K. Those figures count as 650 °C the 2 that didn't grow below that, and the 7 that didn't decompose (1 with graphite)."], "members": [{"member": "η₂-CuAl(001)", "note": "As the precursor lands, a ligand already lets go of much of its hold on the metal, so its binding includes that, and its first barriers aren't those of the whole molecule. Whether a search finds such a form is partly chance, and can make similar precursors' binding differ by over 2 eV. The precursor's carbon has no sink in the model's main runs, so any that stays shuts the face, and limits the growth by assumption. A lack of deposition by the precursor alone, or a window's upper end, is therefore no sign that it's stable. In the other limit, if its carbon can also become graphite with no barrier, which may be too easy, the precursor alone still stops up to 650 °C in rev-vdW-DF2. Other residues, or fragments that don't reach bare C, can still shut the face, so that is no sign of stability either. Near or below the simulated amounts of F* and O*, DFT's layers rebuild the face or react, so their saturation is unsure, and a real face may go on reacting.", "rev-vdW-DF2": 0.0, "r²SCAN+rVV10": 0.0, "optB88-vdW": 0.0, "RPBE": 0.0}, {"member": "θ-CuAl₂(001)", "note": "The precursor's carbon has no sink in the model's main runs, so any that stays shuts the face, and limits the growth by assumption. A lack of deposition by the precursor alone, or a window's upper end, is therefore no sign that it's stable. In the other limit, if its carbon can also become graphite with no barrier, which may be too easy, the precursor alone still stops up to 650 °C in rev-vdW-DF2. Other residues, or fragments that don't reach bare C, can still shut the face, so that is no sign of stability either. Near or below the simulated amounts of F*, DFT's layers rebuild the face or react, so their saturation is unsure, and a real face may go on reacting.", "rev-vdW-DF2": 0.0, "r²SCAN+rVV10": 0.0, "optB88-vdW": 0.0, "RPBE": 0.0}, {"member": "θ-CuAl₂(101)", "note": "As the precursor lands, a ligand already lets go of much of its hold on the metal, so its binding includes that, and its first barriers aren't those of the whole molecule. Whether a search finds such a form is partly chance, and can make similar precursors' binding differ by over 2 eV. The precursor's carbon has no sink in the model's main runs, so any that stays shuts the face, and limits the growth by assumption. A lack of deposition by the precursor alone, or a window's upper end, is therefore no sign that it's stable. In the other limit, if its carbon can also become graphite with no barrier, which may be too easy, the precursor alone still stops up to 650 °C in rev-vdW-DF2. Other residues, or fragments that don't reach bare C, can still shut the face, so that is no sign of stability either. Near or below the simulated amounts of F* and O*, DFT's layers rebuild the face or react, so their saturation is unsure, and a real face may go on reacting.", "rev-vdW-DF2": 0.0, "r²SCAN+rVV10": 0.0, "optB88-vdW": 0.0, "RPBE": 0.0}], "agreement": {"margin": 25.0, "all methods but RPBE": {"on_each_member's_sign": {"agree": 0, "disagree": 0, "too_close_to_tell": 3}, "on_each_pair's_order": {"agree": 0, "disagree": 0, "too_close_to_tell": 3}}, "all methods": {"on_each_member's_sign": {"agree": 0, "disagree": 0, "too_close_to_tell": 3}, "on_each_pair's_order": {"agree": 0, "disagree": 0, "too_close_to_tell": 3}}, "r²SCAN+rVV10 against rev-vdW-DF2": {"on_each_member's_sign": {"agree": 0, "disagree": 0, "too_close_to_tell": 3}, "on_each_pair's_order": {"agree": 0, "disagree": 0, "too_close_to_tell": 3}, "mean_difference": 0.0, "mean_absolute_difference_as_percent_of_the_mean_size": null, "mean_absolute_difference_in_changes_between_members_as_percent_of_their_mean_size": null}, "optB88-vdW against rev-vdW-DF2": {"on_each_member's_sign": {"agree": 0, "disagree": 0, "too_close_to_tell": 3}, "on_each_pair's_order": {"agree": 0, "disagree": 0, "too_close_to_tell": 3}, "mean_difference": 0.0, "mean_absolute_difference_as_percent_of_the_mean_size": null, "mean_absolute_difference_in_changes_between_members_as_percent_of_their_mean_size": null}, "RPBE against rev-vdW-DF2": {"on_each_member's_sign": {"agree": 0, "disagree": 0, "too_close_to_tell": 3}, "on_each_pair's_order": {"agree": 0, "disagree": 0, "too_close_to_tell": 3}, "mean_difference": 0.0, "mean_absolute_difference_as_percent_of_the_mean_size": null, "mean_absolute_difference_in_changes_between_members_as_percent_of_their_mean_size": null}}}]}